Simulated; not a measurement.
{"formula": "Cs2EuP4O12", "space_group": "I-4", "property": "Bader charges", "method": {"name": "r²SCAN, with Bader's analysis of the density", "program": "our DFT code", "known_error": "In our tests on over 100 crystals, our DFT code's and VASP's mean charges of an element differed by 0.01 e in the median, and by about 0.3 e at most, in perchlorates, where our DFT code's match a calculation with all the electrons."}, "notes": ["Sites are numbered by element in the order of the structure's list, and are given only where an element's atoms differ by 0.05 e or more.", "A Bader charge is not an oxidation state: in a salt it's usually smaller, and in an alloy it also counts how the atoms share the space.", "Our own script averages the atoms' charges, and gives any maximum of the density on a bond between two like atoms of a non-metal or metalloid to those atoms.", "The remaining notes are on the crystal's structure and ground state.", "r²SCAN can make the volume of a compound of divalent Eu 5% too small.", "r²SCAN puts europium's filled 4f states too high, so the real gap may be much wider than r²SCAN's.", "r²SCAN can choose the wrong magnetic order, or give one to a crystal that really has none."], "caution": "The crystal's structure or ground state is in some doubt; see the notes after the results.", "values": {"mean_charges_e": {"Cs": 0.9, "Eu": 1.73, "P": 3.85, "O": -1.58}, "charges_of_unlike_sites_e": {"O1": -1.61, "O2": -1.56, "O3": -1.56}, "mean_basin_volumes_Å3": {"Cs": 32.9, "Eu": 19.1, "P": 3.0, "O": 16.8}}, "structure": {"cell": {"a": 7.819, "c": 10.532}, "sites": [["Cs", "4e", 0, 0, 0.1742], ["Eu", "2c", 0, 0.5, 0.25], ["P", "8g", 0.1594, 0.205, 0.5245], ["O", "8g", 0.0397, 0.8147, 0.5659], ["O", "8g", 0.1413, 0.6804, 0.0565], ["O", "8g", 0.183, 0.7406, 0.3561]], "relaxed_in": "r²SCAN", "starting_structure": "a guess, made by putting other elements into another crystal's structure, and relaxing or resizing it with learned potentials"}, "ground_state": {"method": "r²SCAN", "program": "our DFT code", "energy_above_hull_meV_per_atom": 18, "magnetic_order": "ferromagnetic", "kind_of_order_is_decided_in_this_method": false}, "notes_on_the_results": {"notes": ["The basins leave out 7% of the cell, where the density is under 0.001 electrons per bohr³.", "The remaining notes are on the crystal's structure and ground state.", "The magnetic order is undecided, since the lowest states are too close to rank with confidence. The spins lie 7.6 Å or more apart and hardly couple, so they would be paramagnetic at all but the lowest temperatures."]}, "run_times": {"this_property": ["Our DFT code, r²SCAN single point with Bader charges (19 atoms, 128 k-points, spin-polarised): 63 s on 16 vCPUs (Intel Xeon)."]}}